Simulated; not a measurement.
{"formula": "K3GdV2O8", "space_group": "P2_1/m", "property": "band gap", "method": {"name": "HSE06, without phonons or spin–orbit coupling", "program": "dft", "known_error": "In our tests on 35 oxides of early transition metals to which it gave over 4 eV, HSE06's gap was always wider than the measured one, mostly an edge of absorption, by 1.0 eV on average."}, "notes": ["The least direct gap is taken within one spin.", "HSE06's band edges were sought on its k-mesh, at points where the ground state's bands lie at or near their edges, and where its own levels pointed to a narrower gap. So a place that symmetry doesn't fix is usually taken from those bands, and is only rough.", "HSE06 with spin–orbit coupling isn't set up here for magnets.", "Coordinates of k are in the reciprocal axes of the conventional cell.", "The remaining notes are on the crystal's structure and ground state.", "r²SCAN can choose the wrong magnetic order, or give one to a crystal that really has none."], "caution": "The crystal's structure or ground state is in some doubt; see the notes after the results.", "values": {"band_gap_eV": 5.23, "gap_type": "indirect", "valence_top_at": "zone-boundary point k = (0.5, 0, 0)", "conduction_bottom_at": "zone-boundary point k = (0.5, 0, −0.5)", "least_direct_gap_eV": 5.29, "least_direct_gap_at": "near k = (0.5, 0, −0.17)", "band_gap_with_spin_orbit_eV": null}, "structure": {"cell": {"a": 7.499, "b": 5.91, "c": 9.796, "beta": 90.73}, "sites": [["K", "2e", -0.0027, 0.25, 0.3085], ["K", "2e", 0.1351, 0.25, 0.9163], ["K", "2e", 0.6886, 0.25, 0.5801], ["Gd", "2e", 0.4917, 0.25, 0.2112], ["V", "2e", 0.2622, 0.25, 0.5898], ["V", "2e", 0.6881, 0.25, 0.9244], ["O", "2e", 0.0391, 0.25, 0.5948], ["O", "2e", 0.3326, 0.25, 0.4237], ["O", "2e", 0.4701, 0.25, -0.0337], ["O", "2e", 0.7952, 0.25, 0.079], ["O", "4f", 0.2602, 0.5123, 0.1685], ["O", "4f", 0.3416, 0.0116, 0.6718]], "relaxed_in": "r²SCAN", "starting_structure": "a guess, made by putting other elements into another crystal's structure, and relaxing or resizing it with learned potentials"}, "ground_state": {"method": "r²SCAN", "program": "dft", "energy_above_hull_meV_per_atom": 0, "band_gap_eV": 4.03, "magnetic_order": "ferromagnetic", "kind_of_order_is_decided_in_this_method": false}, "notes_on_the_results": {"notes": ["Both edges belong to the majority spin.", "The remaining notes are on the crystal's structure and ground state.", "The crystal's relaxation moved far from the starting structure.", "The magnetic order is undecided, since the lowest states are too close to rank with confidence."]}, "run_times": {"this_property": ["HSE06 single point with band energies (28 atoms, 18 k-points, bands at 8 k-points, spin-polarised): 2.0 min on 16 vCPUs (Intel Xeon)."]}}